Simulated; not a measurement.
{"film": "amorphous Ga–Sn–Zn oxide (Ga:Sn:Zn = 1:2:4)", "defect": "an oxygen vacancy", "series": "Oxygen vacancies in amorphous Ga–Sn–Zn oxide (Ga:Sn:Zn = 1:2:4), from site to site", "method": "Plane-wave PAW DFT in our DFT code, at the one k-point (¼, ¼, ¼) and at the film's own fixed lattice. r²SCAN found the structures, with the middle of a smooth cutoff at 330 eV in the searches and then at 540 eV. HSE06, DD-PBE0 and HISS are single points at those structures, at 510 eV. DD-PBE0 has 1/ε∞ = 0.275 of exact exchange, by the film's calculated ε∞, and HISS is a double range-separated hybrid. An even number of electrons was relaxed without spin, and then tested for a lower magnetic state in r²SCAN, but in the hybrids only at saddles with a narrow gap. \"HSE06, relaxed\" is no single point, but has each structure converged again in HSE06. At each charge DFT relaxed starting structures about the site, and for a full shell that stayed there a learned potential proposed more. The lowest form at the site was taken, which needn't be the lowest in the cell. Where hops were searched, it then settled, step by step, into any lower minimum that it reaches with its electrons kept, either over less than 0.2 eV or, if that minimum is no hop away, by a way no higher than its lowest hop. Values are for the settled form unless they say otherwise. A vacancy lies at that O site of the perfect film which is left over when all O are matched to those by the least movement, so it can move while trapped electrons stay on some of the same metals. An ionised one often settles at another site, and its main level then includes that move. Annealing, which wasn't done, would let an ionised one find lower sites and the glass close up further about it, and so raise its levels. Where no other start held two electrons, some moved metals or an O by 1 to 3 Å to make room for them, and how fast such a form arises is unknown. A hop moves an O or H by over 1.5 Å to another site, or changes what an H is bonded to. It keeps any trapped electrons at every minimum and saddle on its way, and in r²SCAN has a barrier back of at least 0.15 eV. Its barrier is r²SCAN's highest saddle over the start, with no zero-point energy or correction for images. Where it has several, those within 0.1 eV of that one were tested too, and some lower ones, as where its prefactor is large. Its rate adds the waiting time over any of them that lengthens the wait by a quarter or more in some method. An untested one may still be the slowest. A rate is along that one way, and counts no time in any minimum but the start. A hop's end may fall further. A single hop may be undone, so these aren't the activation energies of diffusion. Climbing-image nudged elastic bands (NEBs) ran towards the likeliest neighbouring minima. A saddle was sought at each hump, and any that converged was relaxed down both sides, until saddles, or NEBs with no hump, joined the two ends, or a few rounds had run. The lowest hops found are given, with each sort of end in turn. Rates are from harmonic transition-state theory with quantum modes and no thermal expansion, times Skodje and Truhlar's tunnelling factor for a parabolic barrier. A prefactor is one saddle's rate divided by exp(−barrier/kT), so it includes the zero-point energy, which the barrier leaves out. Every method's rate has r²SCAN's prefactor, in which any other mode within 15 cm⁻¹ of zero counts as 15. The modes are the whole cell's, at the lower cutoff. Structures and charges are r²SCAN's. A metal counts as bonded to O and to H within 2.35 and 2.2 Å for Ga, 2.6 and 2.35 Å for Sn and 2.5 and 2.25 Å for Zn. A bond to O is broken or made if it passes that by 0.15 Å on both sides. Coordinates are in Å from the O, the vacant site, the H or the middle of two H.", "film's_making": "The film is modelled by 6 cubic and periodic cells of 165 atoms, with no surface and no hydrogen of their own. They're fully oxidised (Ga at +3, Sn at +4, Zn at +2), so no cation dopes them, and they have no carriers. A learned potential cooled each from a melt, at 30 K/ps from 1,900 to 700 K, at no pressure. Its cations began mixed at random, and cells so small can't show whether they would separate. r²SCAN relaxed the cells to zero pressure, though a cube keeps a shear stress, mostly of 1 to 2 GPa, and aged them: it put a vacancy (neutral, and +2) or a proton at each O, or a hydride beside each metal atom, relaxed, undid that and relaxed again, and kept forms that were over 0.04 eV lower with no O–O or metal–metal bond. A wider search can still find lower ones. A sputtered or ALD film isn't made so, and its structure may differ.", "known_errors": "A random sample of defects was repeated, across some tens of amorphous oxides of In or Sn with various other cations. At the same structures, 55 r²SCAN barriers differed in VASP by 0.04 eV (root mean square; 5% of their mean). Against the RPA at the same structures, 227 barriers differed by 14% of their mean in r²SCAN, 8% in HSE06, 7% in DD-PBE0 and 18% in HISS (root mean squares). On average r²SCAN's were 7% lower, and HISS's 7% higher. The following tests are of the same methods in amorphous In–Ga–Zn oxides, and not in this film. At 34 sites r²SCAN's search was repeated with twice the effort and another seed. Of their 50 lowest barriers, 37 stayed within 0.05 eV. The rest moved by a median of 24%, and three several-fold, mostly as the defect began in another form. At the full cutoff and with opposite finite differences, 12 hops' r²SCAN prefactors moved by 0.08 of a decade (root mean square; 20%), but the harmonic approximation itself wasn't tested. Converged again in cells eight times as large, in r²SCAN at the lower cutoff, 61 barriers moved by 0.10 eV (root mean square; 12% of their mean), and most where the defect rearranges the film widely. Nine more had saddles whose filled level lay over r²SCAN's conduction edge or within 0.3 eV of it, and at least four of those ionised. Even with their electrons kept at the defect, the nine fell by 25% on average (17% in HSE06 at those structures), and two by over 75%. ", "lab_check": "Nothing that this method gives for defects in this film has been checked against measurements. Against six measured amorphous oxides with Sn or Mg, HSE06's gaps were on average 31% too narrow, and HISS's and DD-PBE0's 12 and 15% off (root mean squares). What follows is of the same method in oxides of In, Ga and Zn alone. We found no measured barrier or rate that is known to be this defect's, so these values are unchecked. Models of films' anneals and transistors' drift that were built on like calculations have missed their tests against measurements.", "cell": {"atoms": "Ga10 Sn20 Zn40 O95", "side_Å": 12.71, "film's_density_g/cm³": 5.86}, "site": "cell 4, site 113 (GaSnZn), an O that was chosen at random, apart from its cell's others", "charges": [{"charge": "+2", "start": {"vacant_O_site_in_the_perfect_film": {"its_metals_(and_how_many_O_each_has)": "Ga at 1.95 Å (5 O), Zn at 1.98 Å (4 O), Sn at 2.01 Å (6 O)", "Bader_charge_e": -1.31, "electron's_potential_energy_over_the_mean_at_O_eV": 0.35}}, "search": "11 relaxations at neighbouring places, 11 NEBs and 12 saddles", "hops": [{"hop": "the vacancy moves", "saddles_on_the_way": 2, "at_the_highest": "a rearrangement on the way", "film's_change": {"furthest_move": "O by 1.91 Å", "move_over_0.5_Å": "2 O and 1 Zn", "bonds_broken": "1 Sn–O and 2 Zn–O", "bonds_made": "1 Sn–O and 1 Zn–O"}, "saddle": {"its_unstable_mode_moves_most": "Zn", "moving_O's_metals": "Zn at 1.82 Å (3 O), Zn at 1.90 Å (4 O), Zn at 2.06 Å (5 O)", "atoms_within_3.5_Å_of_the_moving_O_xyz": "O 0.00 0.00 0.00; Zn 1.26 0.15 1.30; Zn -0.24 1.58 -1.02; Zn -0.96 -1.82 0.14; O 0.55 -2.24 1.48; O -2.13 -1.14 -1.44; Zn -0.58 -0.96 -2.58; O 0.56 0.73 -2.70; O -2.10 2.04 -0.13; O 0.31 2.54 1.65; Zn -2.99 0.28 -0.53; Ga -1.56 2.52 1.60; O 3.37 0.19 -0.63; Zn 2.44 0.80 -2.28", "imaginary_wavenumber_cm⁻¹": 76}, "end": {"metals_about_the_emptied_site": "GaSnZn"}, "end_over_the_start_eV": {"r²SCAN": 0.2, "HSE06": 0.22, "DD-PBE0": 0.23, "HISS": 0.22, "HSE06, relaxed": 0.21}, "barrier_eV": {"r²SCAN": 0.39, "HSE06": 0.4, "DD-PBE0": 0.42, "HISS": 0.45, "HSE06, relaxed": 0.4}, "barrier's_range_across_methods": {"eV": 0.06, "percent_of_their_mean": 15}, "zero-point_change_eV": -0.01, "rates": {"100 °C": {"prefactor_THz": 6.1, "log10_of_the_rate_per_second": {"r²SCAN": 7.5, "HSE06": 7.3, "DD-PBE0": 7.1, "HISS": 6.7, "HSE06, relaxed": 7.3}, "range_in_decades": 0.8}, "250 °C": {"prefactor_THz": 5.9, "log10_of_the_rate_per_second": {"r²SCAN": 9.0, "HSE06": 8.9, "DD-PBE0": 8.7, "HISS": 8.4, "HSE06, relaxed": 8.9}, "range_in_decades": 0.6}, "400 °C": {"prefactor_THz": 5.9, "log10_of_the_rate_per_second": {"r²SCAN": 9.9, "HSE06": 9.7, "DD-PBE0": 9.6, "HISS": 9.4, "HSE06, relaxed": 9.7}, "range_in_decades": 0.5}}}, {"hop": "the vacancy moves", "saddles_on_the_way": 1, "film's_change": {"furthest_move": "O by 2.46 Å", "move_over_0.5_Å": "1 O and 1 Zn", "bonds_broken": "2 Zn–O", "bonds_made": "1 Sn–O"}, "saddle": {"its_unstable_mode_moves_most": "O", "moving_O's_metals": "Zn at 1.84 Å (4 O), Zn at 1.86 Å (4 O)", "atoms_within_3.5_Å_of_the_moving_O_xyz": "O 0.00 0.00 0.00; Zn 0.22 0.40 1.78; Zn -1.06 1.10 -1.07; Zn 1.47 0.18 -2.03; O -0.31 0.19 -2.81; O 2.74 -0.45 -0.74; O -0.74 2.32 1.62; O -0.34 -2.79 1.21; Zn -1.84 -2.55 -0.02; O -0.42 2.93 -1.14; O -2.93 1.53 -0.25; O 1.33 -1.03 2.88; Zn -1.38 -1.50 -2.78", "imaginary_wavenumber_cm⁻¹": 92}, "end": {"metals_about_the_emptied_site": "Zn3"}, "end_over_the_start_eV": {"r²SCAN": -0.15, "HSE06": -0.17, "DD-PBE0": -0.16, "HISS": -0.11, "HSE06, relaxed": -0.17}, "barrier_eV": {"r²SCAN": 0.53, "HSE06": 0.55, "DD-PBE0": 0.57, "HISS": 0.62, "HSE06, relaxed": 0.55}, "barrier's_range_across_methods": {"eV": 0.09, "percent_of_their_mean": 16}, "zero-point_change_eV": -0.01, "rates": {"100 °C": {"prefactor_THz": 25.0, "log10_of_the_rate_per_second": {"r²SCAN": 6.2, "HSE06": 5.9, "DD-PBE0": 5.7, "HISS": 5.0, "HSE06, relaxed": 5.9}, "range_in_decades": 1.2}, "250 °C": {"prefactor_THz": 25.0, "log10_of_the_rate_per_second": {"r²SCAN": 8.3, "HSE06": 8.0, "DD-PBE0": 7.9, "HISS": 7.4, "HSE06, relaxed": 8.0}, "range_in_decades": 0.9}, "400 °C": {"prefactor_THz": 24.0, "log10_of_the_rate_per_second": {"r²SCAN": 9.4, "HSE06": 9.2, "DD-PBE0": 9.1, "HISS": 8.7, "HSE06, relaxed": 9.2}, "range_in_decades": 0.7}}}], "notes": ["1 of the lowest hops didn't hold at the full cutoff."]}, {"charge": "0", "start": {"vacant_O_site_in_the_perfect_film": {"its_metals_(and_how_many_O_each_has)": "Ga at 1.95 Å (5 O), Zn at 1.98 Å (4 O), Sn at 2.01 Å (6 O)", "Bader_charge_e": -1.31, "electron's_potential_energy_over_the_mean_at_O_eV": 0.35}, "trapped_electrons": {"of_the_highest_filled_level": "Sn with 3 O has 30% (and gains 1.07 e)"}}, "search": "12 relaxations at neighbouring places, 15 NEBs and 15 saddles", "ionising": "It can give electrons to the conduction band. In r²SCAN the lowest such way found has its top 0.98 eV over the start. That is only an upper bound, and has no rate, since the band lies well over its true edge at this k-point. That way is lower than any hop that was found at this charge, so in r²SCAN it would probably ionise first.", "hops": [{"hop": "the vacancy moves", "saddles_on_the_way": 1, "film's_change": {"furthest_move": "O by 2.09 Å", "move_over_0.5_Å": "2 O", "bonds_broken": "2 Sn–O", "bonds_made": "1 Sn–O and 1 Zn–O"}, "saddle": {"its_unstable_mode_moves_most": "O", "moving_O's_metals": "Ga at 1.85 Å (4 O), Zn at 1.97 Å (4 O), Zn at 2.08 Å (4 O)", "atoms_within_3.5_Å_of_the_moving_O_xyz": "O 0.00 0.00 0.00; Ga 1.08 -0.10 -1.49; Zn 0.48 1.27 1.42; Zn -1.97 -0.64 -0.07; Sn 0.75 -2.40 0.92; O -1.31 -1.89 1.38; O 0.02 -1.26 -2.45; O 1.85 1.53 -1.71; O -0.81 2.81 1.06; O 0.33 0.28 3.09; O -3.00 1.23 0.11; Sn -1.80 2.62 -0.82; O 2.24 2.16 1.40", "imaginary_wavenumber_cm⁻¹": 230}, "end": {"trapped_electrons": {"of_the_highest_filled_level": "Sn with 4 O has 18% (and gains 0.80 e), Ga with 4 O has 12% (and gains 0.37 e)", "closest_of_those_metals": "Sn–Ga at 2.80 Å, against 3.35 in the perfect film"}, "metals_about_the_emptied_site": "GaSnZn"}, "end_over_the_start_eV": {"r²SCAN": 0.01, "HSE06": 0.05, "DD-PBE0": 0.07, "HISS": 0.16, "HSE06, relaxed": 0.05}, "barrier_eV": {"r²SCAN": 1.32, "HSE06": 1.66, "DD-PBE0": 1.81, "HISS": 2.12, "HSE06, relaxed": 1.65}, "barrier's_range_across_methods": {"eV": 0.8, "percent_of_their_mean": 47}, "zero-point_change_eV": -0.08, "rates": {"100 °C": {"prefactor_THz": 560.0, "log10_of_the_rate_per_second": {"DD-PBE0": -9.8}}, "250 °C": {"prefactor_THz": 420.0, "log10_of_the_rate_per_second": {"DD-PBE0": -2.9}}, "400 °C": {"prefactor_THz": 370.0, "log10_of_the_rate_per_second": {"DD-PBE0": 1.0}}}, "notes": ["At the saddle, in r²SCAN, HSE06, HISS and relaxed HSE06, the highest filled level lies over the conduction edge or within 0.3 eV of it, so in a larger cell the band may take its electrons.", "At the saddle, in HSE06, DD-PBE0 and HISS, two electrons are unpaired, though the structure was found without spin.", "At the saddle, the program warns of gap_may_close in HSE06, DD-PBE0 and relaxed HSE06."]}], "notes": ["The search went on past any minimum in which its electrons stayed on the same two metals, or in the same lone pair of a Sn, Sb or Ge, and counted that as its own site."]}], "note_on_the_runs": "A run of rough relaxations has up to four, with the time of all and the steps of the longest.", "run_times": ["rough r²SCAN relaxations of a search, in our DFT code, 6 runs (164 atoms): 446 to 1,107 s each on 4 vCPUs (AMD EPYC, Intel Xeon).", "rough r²SCAN bands, with their saddles and descents, in our DFT code, 26 runs (164 atoms): 157 to 4,148 s each on 4 vCPUs (AMD EPYC, Intel Xeon).", "r²SCAN saddle search and single point, in our DFT code, 4 runs (164 atoms): 181 to 666 s each on 8 vCPUs (AMD EPYC, Intel Xeon).", "single points in HSE06, DD-PBE0, HISS, with the search for lower states, in our DFT code, 6 runs (164 atoms): 592 to 2,138 s each on 16 vCPUs (AMD EPYC, Intel Xeon).", "HSE06 saddle search and single point, in our DFT code, 3 runs (164 atoms): 787 to 879 s each on 16 vCPUs (AMD EPYC).", "r²SCAN relaxation and single point, in our DFT code, 4 runs (164 atoms): 150 to 327 s each on 8 vCPUs (AMD EPYC, Intel Xeon).", "HSE06 relaxation and single point, in our DFT code, 4 runs (164 atoms): 380 to 620 s each on 16 vCPUs (AMD EPYC).", "the whole cell's rough r²SCAN force constants, by finite differences, in our DFT code, 7 runs (164 atoms): 178 to 218 s each on one H100.", "single points in HSE06, DD-PBE0, HISS, with the search for lower states, in our DFT code (164 atoms): 9,295 s on 32 vCPUs (AMD EPYC).", "single points in r²SCAN, HSE06, DD-PBE0, HISS, with the search for lower states, in our DFT code, 2 runs (164 atoms): 40 to 45 s each on one H100."]}